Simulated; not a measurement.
{"film": "amorphous In–Ga–Zn oxide (In:Ga:Zn = 2:1:1)", "defect": "an added N₂ molecule", "series": "N₂ molecules in amorphous In–Ga–Zn oxide (In:Ga:Zn = 2:1:1), from site to site", "method": "Plane-wave PAW DFT in our DFT code, at the one k-point (¼, ¼, ¼) and at the film's own fixed lattice. r²SCAN found the structures, with the middle of a smooth cutoff at 330 eV in the searches and then at 540 eV. HSE06, DD-PBE0 and HISS are single points at those structures, at 510 eV. DD-PBE0 has 1/ε∞ = 0.267 of exact exchange, by the film's calculated ε∞, and HISS is a double range-separated hybrid. An even number of electrons was relaxed without spin, and then tested for a lower magnetic state in r²SCAN, but not in the hybrids. \"HSE06, relaxed\" is no single point, but has each structure converged again in HSE06. At each charge DFT relaxed starting structures about the site. Where a first round of those gave a form of the wanted sort, with an even number of electrons, a learned potential proposed more. The lowest form of that sort was taken, which needn't be the lowest in the cell. Where hops were searched, it then settled, step by step, into any lower minimum that it reaches with its charge kept, either over less than 0.2 eV or, if that minimum is no hop away, by a way no higher than its lowest hop. The film wasn't annealed about it. Only whole, neutral N₂ was searched. The first starts lay within about 3.5 Å of the chosen O, and were followed wherever they relaxed to. No dispersion correction was added, which would lower a molecule's energy in the film. Its turning and rattling are treated as harmonic vibrations, which is crude in a wide void. A hop moves the defect by over 1.5 Å, or changes which anions are bonded to each other. It keeps its charge all the way, and in r²SCAN has a barrier back of at least 0.15 eV. Ways on which the charge leaves for a band weren't aimed at, and don't count. A hop may only cross the void that it's in, and leaving that can take several times as much, so the lowest doesn't show how mobile it is. It starts beside its cell's widest void, so the barriers to leaving that are probably higher than those between narrower places. A hop's barrier is r²SCAN's highest saddle over the start, with no zero-point energy or correction for images. Where it has several, those within 0.1 eV of that one were tested too, and some lower ones, as where its prefactor is large. Its rate adds the waiting time over any of them that lengthens the wait by a quarter or more in some method. An untested one may still be the slowest. A rate is along that one way, and counts no time in any minimum but the start. A hop's end may fall further. A single hop may be undone, so these aren't the activation energies of diffusion. Climbing-image nudged elastic bands (NEBs) ran towards the likeliest neighbouring minima. A saddle was sought at each hump, and any that converged was relaxed down both sides, until saddles, or NEBs with no hump, joined the two ends, or a few rounds had run. The lowest hops found are given, with each sort of end in turn. Rates are from harmonic transition-state theory with quantum modes and no thermal expansion, times Skodje and Truhlar's tunnelling factor for a parabolic barrier. A prefactor is one saddle's rate divided by exp(−barrier/kT), so it includes the zero-point energy, which the barrier leaves out. Every method's rate has r²SCAN's prefactor, in which any other mode within 15 cm⁻¹ of zero counts as 15. The modes are the whole cell's, at the lower cutoff. Structures and charges are r²SCAN's. A way that was still unjoined after a few rounds of NEBs was dropped, unless those put it under every joined hop, in which case more were run. In, Ga and Zn count as bonded to O, F or N within 2.65, 2.35 and 2.5 Å, and to Cl within 0.35 more. Two anions are bonded within 2.1 Å, or 2.3 with Cl. A metal's count of O leaves out an added O₂. Its bond to O is broken or made if it passes that length by 0.15 Å on both sides.", "film's_making": "The film is modelled by 8 cubic, periodic and stoichiometric cells of 171 atoms, with no surface and no hydrogen of their own. A learned potential cooled each from a melt, at 10 K/ps from 1,900 to 700 K, at no pressure. r²SCAN relaxed the cells to zero pressure, though a cube keeps a shear stress of about 1 GPa, and aged them: it put a vacancy (neutral, and +2) or a proton at each O, or a hydride beside each metal atom, relaxed, undid that and relaxed again, and kept any form that was over 0.04 eV lower with no O–O or metal–metal bond. A wider search can still find lower ones. A sputtered or ALD film isn't made so, and its structure may differ.", "known_errors": "At 14 sites of seven such defects in two compositions, r²SCAN's search was repeated with about twice the starts and paths. Two, of F and Cl in an O's place, found lower starts and hadn't ended. Of the others' 14 lowest barriers, eight stayed within 0.05 eV, and six fell, by 3 to 23%, so a lower hop is often missed. Converged again in cells four times as large, in r²SCAN at the lower cutoff, 13 barriers moved by 0.06 eV (root mean square; 4% of their mean), and one of them by about 20%. Another, which moves 26 atoms, didn't converge there. At the same structures, 94 r²SCAN barriers, none of them O₂'s, differed in VASP by 0.05 eV (root mean square; 4% of their mean), and the oxide ion's by 9%. Against the RPA at the same structures, 131 barriers of F, Cl, N₂ and the oxide ion differed by 8% in r²SCAN, 4% in HSE06, 5% in DD-PBE0 and 14% in HISS (root mean squares, over their mean of 1.3 eV). These defects' prefactors weren't tested, and nor was the harmonic approximation.", "lab_check": "We know of no measured barrier or rate that is surely this defect's, so these values are unchecked.", "cell": {"atoms": "In36 Ga18 Zn18 O99", "side_Å": 13.19, "film's_density_g/cm³": 6.1}, "site": "cell 5, site 138, an O that was chosen beside its cell's widest void", "charges": [{"charge": "0", "start": {"it_is": "an N₂ molecule", "bonds": ["N–N at 1.094 Å"], "its_anions": [{"atom": "N", "its_metals_(and_how_many_O_each_has)": "none", "Bader_charge_e": -0.07}, {"atom": "N", "its_metals_(and_how_many_O_each_has)": "none", "Bader_charge_e": 0.04}]}, "search": "12 relaxations at neighbouring places, 6 NEBs and 5 saddles, some of which may be the same", "hops": [{"hop": "N₂ moves to another place", "its_move_Å": 4.44, "saddles_on_the_way": 2, "film's_change": {"furthest_move": "N by 4.57 Å", "move_over_0.5_Å": "2 N, 1 Zn and 1 O", "bonds_broken": "2 Zn–O", "bonds_made": "1 Zn–O"}, "saddle": {"its_unstable_mode_moves_most": "O", "bonds": ["N–N at 1.100 Å"], "its_anions": [{"atom": "N", "its_metals_(and_how_many_O_each_has)": "none", "Bader_charge_e": -0.09}, {"atom": "N", "its_metals_(and_how_many_O_each_has)": "none", "Bader_charge_e": -0.05}], "moving_O's_metals": "Ga at 1.80 Å (4 O), In at 2.01 Å (5 O)", "atoms_within_3.5_Å_of_the_moving_O_xyz": "O 0.00 0.00 0.00; Ga 0.69 -1.65 0.20; In 0.53 1.81 0.69; N 0.51 -0.28 2.46; O -0.44 -2.59 -0.93; N 1.60 -0.39 2.40; O -0.27 0.22 -2.90; O 2.43 -1.67 -0.44; O 1.19 2.59 -1.17; O 2.84 1.40 0.83; In 1.65 1.08 -2.64; In 0.15 -1.80 -2.77; O -1.34 2.86 1.13; O 0.58 -3.04 1.46", "imaginary_wavenumber_cm⁻¹": 58}, "end": {"it_is": "an N₂ molecule", "bonds": ["N–N at 1.100 Å"], "its_anions": [{"atom": "N", "its_metals_(and_how_many_O_each_has)": "none", "Bader_charge_e": -0.01}, {"atom": "N", "its_metals_(and_how_many_O_each_has)": "In at 2.58 Å (5 O)", "Bader_charge_e": -0.16}]}, "end_over_the_start_eV": {"r²SCAN": 3.35, "HSE06": 3.54, "DD-PBE0": 3.54, "HISS": 3.63, "HSE06, relaxed": 3.54}, "barrier_eV": {"r²SCAN": 3.66, "HSE06": 3.83, "DD-PBE0": 3.83, "HISS": 3.88, "HSE06, relaxed": 3.84}, "barrier's_range_across_methods": {"eV": 0.22, "percent_of_their_mean": 6}, "zero-point_change_eV": 0.02, "rates": {"100 °C": {"prefactor_THz": 0.22, "log10_of_the_rate_per_second": {"r²SCAN": -38.2, "HSE06": -40.4, "DD-PBE0": -40.4, "HISS": -41.1, "HSE06, relaxed": -40.5}, "range_in_decades": 2.9}, "250 °C": {"prefactor_THz": 0.23, "log10_of_the_rate_per_second": {"r²SCAN": -23.9, "HSE06": -25.6, "DD-PBE0": -25.5, "HISS": -26.0, "HSE06, relaxed": -25.6}, "range_in_decades": 2.1}, "400 °C": {"prefactor_THz": 0.23, "log10_of_the_rate_per_second": {"r²SCAN": -16.1, "HSE06": -17.3, "DD-PBE0": -17.3, "HISS": -17.7, "HSE06, relaxed": -17.4}, "range_in_decades": 1.6}}}], "barriers_of_the_other_hops_that_were_found,_in_r²SCAN_at_the_lower_cutoff_eV": [4.04]}], "note_on_the_runs": "A run of rough relaxations has up to four, with the time of all and the steps of the longest.", "run_times": ["rough r²SCAN relaxations of a search, in our DFT code, 3 runs (173 atoms): 673 to 1,314 s each on 4 vCPUs (AMD EPYC).", "rough r²SCAN bands, with their saddles and descents, in our DFT code, 7 runs (173 atoms): 335 to 3,800 s each on 4 vCPUs (AMD EPYC, Intel Xeon).", "r²SCAN saddle search and single point, in our DFT code (173 atoms): 763 s on 8 vCPUs (Intel Xeon).", "single points in HSE06, DD-PBE0, HISS, with the search for lower states, in our DFT code, 2 runs (173 atoms): 53 to 62 s each on one H100.", "HSE06 saddle search and single point, in our DFT code (173 atoms): 31 s on one H100.", "r²SCAN relaxation and single point, in our DFT code (173 atoms): 626 s on 8 vCPUs (Intel Xeon).", "HSE06 relaxation and single point, in our DFT code (173 atoms): 26 s on one H100.", "the whole cell's rough r²SCAN force constants, by finite differences, in our DFT code, 2 runs (173 atoms): 226 to 256 s each on one H100."]}